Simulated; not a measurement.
{"property": "local vibrational modes of a defect", "host": "polar orthorhombic HfO₂", "formula": "HfO2", "defect": "C on a site of O paired with an interstitial H", "symbol": "C_O–H_i", "charge": "-3", "space_group_of_the_host": "Pca2_1", "series": ["Local modes of an interstitial H paired with another defect, in polar orthorhombic HfO₂", "Local modes of C_O–H_i in polar orthorhombic HfO₂, by charge", "Local modes of C_O–H_i(-3) across hosts"], "method": "Every value is calculated by DFT, and not measured, in the plane-wave PAW program VASP 6.6.1, and is in the meta-GGA r²SCAN unless it's under another method's name. The cell has 96 sites, on the lattice of r²SCAN in our DFT code, with one mean-value k-point, a cutoff of 500 eV and the PAW files C_GW_new, H_GW, Hf_sv_GW and O_GW_new. Its charge has a uniform background, and its forces no correction for that. Each run began with a rough one in PBEsol, from neutral atoms, whose mismatch in charge can set off a BRMIX warning there. The form and spin that it starts from were the lowest at this charge in HSE06, in a search of many sites, shapes and spins in our DFT code, on an earlier build, in which this charge is stable for some Fermi levels. That leaves out states whose carrier spreads into the host's bands. Such a search misses a lower form in about 4% of cases. r²SCAN relaxed that start, and moved each light atom (H#1 and C#2) by ±0.02 Å along three axes. The other force constants began as the perfect supercell's in r²SCAN, with guessed springs for new bonds. Those that a local mode needs were then calculated, by further moves along it, until at least 95% of it lay along calculated moves. That analysis is by our own code. To compare methods, the screened hybrid HSE06 and the GGAs PBEsol and RPBE were each set to relax the defect in that cell, and to move it there along the highest of those modes, up to three (only the highest of a degenerate set), allowing for a small change in their shape. All keep that one lattice. Each method's own would change its values. There is no dispersion term, spin–orbit coupling, temperature or zero-point expansion of the lattice.", "lab_check": "For modes of H, r²SCAN passed a check against 43 measured lines, mostly stretches, in Si, Ge, III–V and II–VI compounds and oxides. Taking the anharmonic fundamental where one is given, it was 3.3% off on average and 12% at worst, and its changes between defects in one host were 15% off, with the right sign in all 61 that were over 3%. Ten of those stretches have only a harmonic value, which was 5% too high on average. With the same anharmonic shifts, HSE06 was about 4% off (mostly too high), PBEsol 6% (mostly too low) and RPBE 3%. For modes of heavier atoms, r²SCAN passed a check against 45 measured lines in semiconductors, with none in an oxide. It found no mode for one. Its harmonic values of the rest were 2.0% off on average and 9% at worst, and its changes between defects in one host were 8% off, with the right sign in 269 of the 270 that were over 3%. HSE06 was about 2% off, and PBEsol and RPBE 3 to 4% too low. Over both H and heavier atoms, 45 isotope shifts were 4.6% off. Most of the measured lines were read in abstracts, reviews and tables, and no mode in a gap of the host's bands was among them.", "known_error": "In 95 defects in oxides, nitrides and other crystals with wide gaps, a cell of about twice this size changed local modes by 0.5% on average and 2.6% at most, but for one that relaxed otherwise. A 2×2×2 k-mesh changed those of about 120 defects by 0.2% on average and 3% at most. Harder PAW files at 950 eV changed 115 defects' modes by 0.5% on average and 7% at most. Moving every atom changed three defects' by at most 0.2%. A mode near a band's edge can count as local in one cell and not in another, and one can be missed if it's weakly localised, above all in a gap, or if it lies mostly on a displaced neighbour. Under 1,000 cm⁻¹ HSE06's values, which come from its forces, are now and then rough. ", "definitions": "A local mode here lies outside the perfect crystal's phonon bands (over 1% above their top, or in a gap and 2.5% clear of them), and has at least 30% of its kinetic energy on the light atoms and their neighbours. The defect's other atoms may have modes of their own, which are given apart, and only where they were calculated and lie over 2% above the bands. The point group is that of the atoms within about 3 Å of the defect, to 0.05 Å. Modes that it makes degenerate are given as one, at their mean, since the cell's shape and its k-points can split them, and can lower the point group too. Wavenumbers are harmonic unless they're called anharmonic, and are for each element's commonest isotope. Whether a mode shows in infrared absorption or Raman scattering isn't calculated. A light atom's force constants and own wavenumbers are with every other atom held, along its three principal axes, and aren't lines of a spectrum. Its quartiles are those of the wavenumbers among which its kinetic energy along that axis is shared once all atoms move. Inside the host's bands these are rough, since they rest mostly on the perfect crystal's force constants, and are no sharp lines. A small v is a vacancy.", "structure_in_r²SCAN": {"shape": "One H lies between the sites, with 2 Hf at 1.98 to 2.02 Å and 5 O at 2.16 to 2.34 Å. One C lies on a 4-fold site of O, with 4 Hf at 2.09 to 2.12 Å, 1 H at 2.64 Å and 3 O at 2.65 to 2.69 Å. Those two atoms are 2.64 Å apart. Of the host's other atoms, these have drawn together: Hf–O from 3.25 to 2.36 Å.", "point_group": "C1", "atoms_Å": {"H#1": "0.000 0.000 0.000", "C#2": "-1.001 1.659 -1.794", "Hf#3": "0.142 0.341 1.943", "Hf#4": "-1.938 0.335 -0.482", "Hf#5": "-2.399 2.614 -3.029", "Hf#6": "0.084 0.396 -3.103", "Hf#7": "0.467 2.590 -0.582", "O#8": "-0.635 -1.097 -1.748", "O#9": "-0.923 1.859 0.873", "O#10": "1.026 -1.445 1.401", "O#11": "-1.648 -0.637 1.443", "O#12": "1.767 1.345 0.736", "Hf#13": "0.470 -2.273 -0.500"}, "largest_force_left_eV/Å": 0.006}, "electrons_in_r²SCAN": {"net_spin_μB": 0, "least_gap_within_one_spin_at_the_k_point_eV": 3.4, "energies_of_other_net_spins_above_it_unrelaxed_eV": {"2 μB": 3.41}}, "top_of_the_host's_phonon_bands_in_r²SCAN": "786 cm⁻¹, from the force constants of a perfect cell of 144 sites. Those lack the long-range field of the longest longitudinal optical waves, which may lie higher, or in a gap. Without that field a gap among the optical bands can also close, and a mode in it then isn't listed.", "local_modes": [{"r²SCAN_wavenumber_cm⁻¹": 1520, "degeneracy": 1, "lies": "93% above the host's phonon bands", "shares_of_its_kinetic_energy": {"H#1": 0.98}, "moves_for_a_longest_of_1": {"H#1": "0.33 0.21 0.92"}, "changes_of_bonds_with_those_moves": {"H#1–Hf#3": -0.97, "H#1–Hf#4": 0.5, "H#1–O#8": 0.98, "H#1–O#9": -0.41, "H#1–O#10": -0.59, "H#1–O#11": -0.29, "H#1–O#12": -0.67, "H#1–Hf#13": 0.33}, "isotopes_in_r²SCAN": [{"change": "D in place of H at H#1", "wavenumber_cm⁻¹": 1088, "shift_cm⁻¹": -432.0, "ratio_of_H's_to_D's": 1.397}], "by_method_cm⁻¹": {"r²SCAN": 1520, "HSE06": 1514, "PBEsol": 1465, "RPBE": 1502}, "methods'_range_as_%_of_their_mean": 3.6}, {"r²SCAN_wavenumber_cm⁻¹": 1286, "degeneracy": 1, "lies": "64% above the host's phonon bands", "shares_of_its_kinetic_energy": {"H#1": 0.96}, "moves_for_a_longest_of_1": {"H#1": "0.91 -0.32 -0.25"}, "changes_of_bonds_with_those_moves": {"H#1–Hf#3": 0.24, "H#1–Hf#4": 0.87, "H#1–O#8": -0.11, "H#1–O#9": 0.76, "H#1–O#10": -0.49, "H#1–O#11": 0.75, "H#1–O#12": -0.44, "H#1–Hf#13": -0.54}, "isotopes_in_r²SCAN": [{"change": "D in place of H at H#1", "wavenumber_cm⁻¹": 936, "shift_cm⁻¹": -350.4, "ratio_of_H's_to_D's": 1.375}], "by_method_cm⁻¹": {"r²SCAN": 1286, "HSE06": 1299, "PBEsol": 1240, "RPBE": 1242}, "methods'_range_as_%_of_their_mean": 4.6}, {"r²SCAN_wavenumber_cm⁻¹": 1083, "degeneracy": 1, "lies": "38% above the host's phonon bands", "shares_of_its_kinetic_energy": {"H#1": 0.9, "O#9": 0.03, "O#11": 0.02}, "moves_for_a_longest_of_1": {"H#1": "0.26 0.91 -0.31"}, "changes_of_bonds_with_those_moves": {"H#1–Hf#3": 0.13, "H#1–O#8": 0.31, "H#1–O#9": -0.57, "H#1–O#10": 0.69, "H#1–O#11": 0.68, "H#1–O#12": -0.65, "H#1–Hf#13": 0.76}, "isotopes_in_r²SCAN": [{"change": "D in place of H at H#1", "no_value": "It then mixes with other modes, or no longer counts as local."}], "by_method_cm⁻¹": {"r²SCAN": 1083, "HSE06": 1093, "PBEsol": 1023, "RPBE": 1043}, "methods'_range_as_%_of_their_mean": 6.7}, {"r²SCAN_wavenumber_cm⁻¹": 846, "degeneracy": 1, "lies": "8% above the host's phonon bands", "shares_of_its_kinetic_energy": {"C#2": 0.78}, "moves_for_a_longest_of_1": {"H#1": "-0.01 -0.36 0.14", "C#2": "0.49 -0.16 0.86", "O#8": "0.00 0.00 0.06", "O#9": "0.03 0.01 -0.10", "O#10": "-0.08 0.07 -0.04", "O#11": "0.06 0.07 -0.05"}, "changes_of_bonds_with_those_moves": {"H#1–O#8": -0.12, "H#1–O#9": 0.2, "H#1–O#10": -0.42, "H#1–O#11": -0.29, "H#1–O#12": 0.16, "H#1–Hf#13": -0.31, "C#2–Hf#4": -0.44, "C#2–Hf#5": 0.93, "C#2–Hf#6": 0.19, "C#2–Hf#7": -0.77}, "isotopes_in_r²SCAN": [{"change": "¹³C in place of ¹²C at C#2", "wavenumber_cm⁻¹": 821, "shift_cm⁻¹": -25.1}]}], "light_atoms_in_r²SCAN": [{"atom": "H#1", "neighbours_Å": {"Hf#3": 1.978, "Hf#4": 2.025, "O#8": 2.16, "O#9": 2.251, "O#10": 2.259, "O#11": 2.281, "O#12": 2.34, "Hf#13": 2.375}, "principal_axes": [{"axis": "-0.33 -0.21 -0.92", "force_constant_eV/Å²": 8.4, "own_wavenumber_cm⁻¹": 1506, "quartiles_cm⁻¹": [1520, 1520, 1520]}, {"axis": "0.92 -0.30 -0.26", "force_constant_eV/Å²": 5.91, "own_wavenumber_cm⁻¹": 1262, "quartiles_cm⁻¹": [1290, 1290, 1290]}, {"axis": "0.22 0.93 -0.29", "force_constant_eV/Å²": 4.01, "own_wavenumber_cm⁻¹": 1040, "quartiles_cm⁻¹": [1080, 1080, 1080]}], "harmonic_zero_point_energy_saved_by_D_meV": 68}, {"atom": "C#2", "neighbours_Å": {"Hf#4": 2.086, "Hf#5": 2.095, "Hf#6": 2.118, "Hf#7": 2.12}, "principal_axes": [{"axis": "-0.48 0.20 -0.85", "force_constant_eV/Å²": 28.4, "own_wavenumber_cm⁻¹": 803, "quartiles_cm⁻¹": [850, 850, 850]}, {"axis": "0.88 0.09 -0.47", "force_constant_eV/Å²": 23.0, "own_wavenumber_cm⁻¹": 723, "quartiles_cm⁻¹": [690, 780, 790]}, {"axis": "0.02 0.98 0.22", "force_constant_eV/Å²": 19.8, "own_wavenumber_cm⁻¹": 669, "quartiles_cm⁻¹": [600, 730, 740]}]}], "bonds_by_method_Å": {"mean from H#1 to Hf#3 and Hf#4": {"r²SCAN": 2.001, "HSE06": 2.0, "PBEsol": 2.013, "RPBE": 2.016}, "mean from C#2 to Hf#4, Hf#5, Hf#6 and Hf#7": {"r²SCAN": 2.105, "HSE06": 2.102, "PBEsol": 2.105, "RPBE": 2.102}}, "host_crystal": {"primitive_cell_Å": ["0.0000 5.0301 0.0000", "0.0000 0.0000 5.0588", "5.2461 0.0000 0.0000"], "supercell_matrices": {"96 sites": [[0, 0, 2], [1, 2, 0], [-2, 0, 1]]}}, "run_times": ["r²SCAN relaxation, force constants and local modes, in VASP, in the small cell (97 atoms): 4,241 s on 32 vCPUs (AMD EPYC).", "HSE06 relaxation and displacements, in VASP, in the small cell (97 atoms): 6,950 s on 32 vCPUs (AMD EPYC).", "PBEsol relaxation and displacements, in VASP, in the small cell (97 atoms): 1,104 s on 16 vCPUs (AMD EPYC).", "RPBE relaxation and displacements, in VASP, in the small cell (97 atoms): 1,556 s on 16 vCPUs (Intel Xeon).", "r²SCAN single point at another spin, in VASP, in the small cell (97 atoms): 198 s on 32 vCPUs (AMD EPYC)."]}